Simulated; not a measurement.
{"material": "amorphous Sr₃₇Al₂₁Si₂₁Ta₂₁ oxide", "family": "silicate, aluminate and oxynitride glasses", "design": {"Al": 21, "Mg": 0, "Sr": 37, "La": 0, "Y": 0, "Sc": 0, "Ta": 21, "Ti": 0, "nitrogen": 0}, "nominal_atomic_percent": {"Sr": 14.07, "Al": 7.99, "Si": 7.99, "Ta": 7.99, "O": 61.98}, "method": "One small cell of this glass, which a learned potential quenched from the melt. r²SCAN in the DFT code relaxed the atoms without spin, in a cell whose volume the potential had set, and HSE06 was run on the result. A gap lies between a cell's highest filled and lowest empty levels at Γ, so tail and defect states count. The formation energy is from the elements' crystals and O₂ and N₂ molecules, with no correction. The quench is many orders of magnitude faster than any real melt's, and the glass has no hydrogen or pores, so a deposited film may be denser or lighter. This composition may crystallise or unmix when it is really melted.", "check_against_measurements": "None of these values has been checked against measurements.", "atoms_in_the_cell": {"Al": 6, "O": 49, "Si": 7, "Sr": 11, "Ta": 6}, "shows_crystalline_order": false, "formation_energy_ev_per_atom": -3.163, "r2scan_gap_ev": 4.284, "hse06_gap_ev": 5.435, "relaxation": {"converged": true, "steps": 7, "energy_change_ev": -0.148, "largest_force_left_ev_per_angstrom": 0.038}, "structure_from_the_learned_potential": {"cubic_cell_side_angstrom": 10.555, "positions_angstrom": {"Al": [[0.992, 1.551, 9.311], [4.389, 1.716, 2.35], [3.138, 10.531, 4.472], [2.589, 6.763, 0.104], [0.349, 1.396, 4.735], [7.09, 0.479, 1.072]], "O": [[2.82, 5.16, 6.549], [6.448, 9.578, 0.316], [9.723, 6.764, 7.902], [2.359, 9.502, 3.256], [10.044, 10.372, 4.629], [2.419, 8.412, 1.013], [6.68, 7.003, 1.089], [8.085, 1.343, 10.447], [7.927, 0.02, 2.575], [6.66, 5.509, 3.497], [9.474, 5.089, 10.043], [1.39, 6.779, 4.793], [3.717, 7.303, 4.217], [7.008, 3.802, 9.937], [2.066, 1.28, 4.897], [3.614, 9.438, 5.782], [2.29, 2.47, 8.592], [10.18, 2.327, 6.032], [10.432, 4.808, 3.14], [8.875, 3.006, 8.22], [5.787, 1.618, 1.331], [0.055, 10.352, 1.679], [8.38, 8.146, 3.725], [2.982, 4.992, 10.122], [6.266, 9.303, 5.628], [6.491, 7.58, 9.038], [0.197, 7.972, 2.686], [3.886, 7.481, 9.68], [8.732, 8.232, 10.501], [0.907, 6.792, 10.0], [4.587, 0.711, 3.776], [0.872, 4.803, 8.205], [0.148, 2.589, 10.458], [4.609, 3.745, 8.05], [6.234, 3.763, 5.603], [10.43, 0.82, 8.175], [4.043, 3.364, 2.801], [10.444, 2.222, 3.234], [8.027, 5.701, 5.786], [1.879, 7.895, 7.272], [4.973, 9.485, 8.084], [8.053, 0.846, 6.958], [1.623, 0.048, 10.007], [2.878, 1.217, 1.557], [2.457, 6.12, 1.868], [8.629, 3.593, 1.641], [8.331, 3.529, 4.219], [5.084, 0.994, 6.522], [4.713, 7.05, 7.166]], "Si": [[4.924, 7.91, 8.563], [10.491, 5.872, 9.027], [7.24, 4.7, 4.753], [9.355, 1.708, 7.313], [9.477, 3.512, 3.043], [7.121, 8.12, 10.536], [5.028, 9.929, 6.478]], "Sr": [[8.298, 8.128, 6.201], [6.733, 5.08, 7.872], [1.84, 3.692, 1.713], [0.113, 8.922, 8.952], [6.973, 1.216, 4.824], [9.139, 6.39, 1.642], [5.818, 4.501, 1.436], [3.972, 3.044, 5.39], [5.979, 7.9, 3.323], [10.463, 5.02, 5.871], [6.105, 1.572, 8.68]], "Ta": [[2.838, 4.238, 8.402], [9.483, 9.516, 3.075], [2.965, 7.08, 6.109], [8.791, 3.124, 10.237], [2.044, 7.481, 3.116], [1.868, 10.198, 1.284]]}}, "structure_relaxed_by_dft": {"cubic_cell_side_angstrom": 10.555, "positions_angstrom": {"Al": [[1.017, 1.57, 9.282], [4.407, 1.707, 2.375], [3.124, 10.528, 4.472], [2.546, 6.765, 0.102], [0.348, 1.408, 4.736], [7.114, 0.49, 1.064]], "O": [[2.842, 5.157, 6.514], [6.442, 9.574, 0.353], [9.724, 6.811, 7.89], [2.334, 9.524, 3.245], [10.055, 10.37, 4.641], [2.418, 8.418, 1.019], [6.734, 6.996, 1.095], [8.097, 1.333, 10.417], [7.974, 0.039, 2.554], [6.629, 5.495, 3.529], [9.437, 5.081, 9.957], [1.389, 6.838, 4.807], [3.708, 7.336, 4.148], [7.005, 3.783, 9.95], [2.063, 1.291, 4.896], [3.585, 9.421, 5.791], [2.302, 2.488, 8.518], [10.133, 2.311, 6.029], [10.422, 4.818, 3.153], [8.836, 2.948, 8.214], [5.822, 1.634, 1.37], [0.077, 10.369, 1.663], [8.396, 8.193, 3.788], [2.926, 4.973, 10.132], [6.228, 9.282, 5.648], [6.485, 7.592, 9.053], [0.187, 8.001, 2.686], [3.887, 7.428, 9.677], [8.73, 8.267, 10.468], [0.865, 6.798, 9.998], [4.589, 0.705, 3.803], [0.877, 4.836, 8.18], [0.173, 2.602, 10.415], [4.617, 3.796, 8.083], [6.253, 3.732, 5.632], [10.454, 0.807, 8.164], [4.053, 3.357, 2.803], [10.44, 2.241, 3.248], [8.025, 5.684, 5.803], [1.931, 7.828, 7.293], [4.944, 9.466, 8.089], [8.078, 0.744, 6.975], [1.675, 0.07, 9.977], [2.884, 1.201, 1.605], [2.386, 6.136, 1.859], [8.663, 3.599, 1.619], [8.315, 3.523, 4.196], [5.088, 0.981, 6.535], [4.724, 7.032, 7.17]], "Si": [[4.921, 7.891, 8.567], [10.482, 5.879, 8.992], [7.236, 4.687, 4.773], [9.346, 1.664, 7.32], [9.475, 3.524, 3.04], [7.127, 8.128, 10.547], [4.993, 9.922, 6.487]], "Sr": [[8.255, 8.148, 6.261], [6.738, 5.067, 7.9], [1.827, 3.67, 1.719], [0.107, 8.933, 8.97], [6.988, 1.193, 4.854], [9.195, 6.385, 1.559], [5.86, 4.47, 1.467], [3.981, 3.022, 5.39], [6.002, 7.893, 3.326], [10.46, 5.068, 5.861], [6.056, 1.587, 8.703]], "Ta": [[2.839, 4.26, 8.399], [9.49, 9.529, 3.089], [2.993, 7.072, 6.092], [8.781, 3.119, 10.219], [2.032, 7.514, 3.115], [1.873, 10.212, 1.253]]}}, "run_times": ["a learned potential's quench at 7 K/ps in LAMMPS, 4 melts to a run, 4 runs (400 to 402 atoms): 3,034 to 3,207 s each on 4 vCPUs (AMD EPYC).", "a learned potential's quench of 6 small cells in LAMMPS (79 atoms): 214 s on 4 vCPUs (AMD EPYC).", "r²SCAN relaxation, 6 runs (76 to 84 atoms): 31 to 69 s each on 16 vCPUs (AMD EPYC, Intel Xeon).", "r²SCAN single point, 6 runs (76 to 84 atoms): 6 to 16 s each on 16 vCPUs (AMD EPYC, Intel Xeon).", "HSE06 single point, 6 runs (76 to 84 atoms): 13 to 59 s each on 16 vCPUs (AMD EPYC, Intel Xeon)."]}